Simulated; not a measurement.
{"formula": "FrGdZnSe3", "space_group": "Cmcm", "property": "band gap", "method": {"name": "HSE06, without phonons or spin–orbit coupling, but for the values that name the coupling", "program": "dft", "known_error": "In our tests on 150 semiconductors to which it gave 1 to 4 eV, HSE06 missed the measured gap by 0.3 eV on average, and was up to about 1 eV too narrow in ionic ones."}, "notes": ["Whether the gap is direct is judged in the zone of the magnetic cell, which is twice as large as the crystal's primitive cell and folds its bands.", "That is with the moments along c, and is only an estimate, since a magnet's band edges may be other states in the two methods.", "The remaining notes are on the crystal's structure and ground state.", "Nearly all the compounds of Fr from which the hull is built are copies of like elements' compounds, so a missing competing phase is likelier than usual.", "r²SCAN+rVV10 can choose the wrong magnetic order, or give one to a crystal that really has none."], "caution": "The crystal's structure or ground state is in some doubt; see the notes after the results.", "structure": {"cell": {"a": 4.167, "b": 16.111, "c": 11.011}, "sites": [["Fr", "4c", 0, 0.26, 0.25], ["Gd", "4a", 0, 0, 0], ["Zn", "4c", 0, 0.5406, 0.25], ["Se", "4c", 0, 0.948, 0.25], ["Se", "8f", 0, 0.3825, 0.5602]], "relaxed_in": "r²SCAN+rVV10", "starting_structure": "a guess, made by putting other elements into another crystal's structure, with its cell estimated from like compounds, by learned potentials and a fit to DFT's volumes"}, "values": {"band_gap_eV": 3.0, "gap_type": "direct", "least_direct_gap_eV": 3.0, "band_gap_with_spin_orbit_eV": 2.89}, "ground_state": {"method": "r²SCAN+rVV10", "program": "dft", "energy_above_hull_meV_per_atom": 0, "band_gap_eV": 2.52, "band_gap_with_spin_orbit_eV": 2.41, "magnetic_order": "antiferromagnetic"}, "notes_on_the_results": {"notes": ["The gap with spin–orbit coupling is HSE06's, less the 0.11 eV that the coupling takes from the gap in r²SCAN+rVV10 on this structure.", "The remaining notes are on the crystal's structure and ground state.", "The ground state's band edges weren't searched for again with spin–orbit coupling, so its gap with that may be too wide."]}, "run_times": {"this_property": ["HSE06 single point with band energies (24 atoms, 6 k-points, bands at 3 k-points, spin-polarised): 72 s on 32 vCPUs (Intel Xeon).", "PBEsol+U single point (24 atoms, 4 k-points, spin-polarised): 63 s on 4 vCPUs (Intel Xeon).", "HSE06 single point (24 atoms, 6 k-points, spin-polarised): 39 s on 32 vCPUs (Intel Xeon).", "Together these used 63 vCPU-minutes."]}}